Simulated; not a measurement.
{"film": "amorphous In–Ga–Zn oxide (In:Ga:Zn = 1:1:2)", "defect": "a doubly ionised oxygen vacancy", "series": "Oxygen vacancies in whole cells of amorphous In–Ga–Zn oxides, from film to film", "method": "Plane-wave PAW DFT in our DFT code, at the one k-point (¼, ¼, ¼) and at the film's own fixed lattice. r²SCAN found the structures, with the middle of a smooth cutoff at 330 eV in the searches and then at 540 eV. HSE06, DD-PBE0 and HISS are single points at those structures, at 510 eV. DD-PBE0 has 1/ε∞ = 0.28 of exact exchange, by the film's calculated ε∞, and HISS is a double range-separated hybrid. An even number of electrons was relaxed without spin, and then tested for a lower magnetic state in r²SCAN, but not in the hybrids. \"HSE06, relaxed\" has each structure converged again in HSE06. The search alone was at the k-point (½, ½, ½). A site is named by the metals about its O in the perfect film. A vacancy's site is the O's place that is left over when all O are matched to those by the least movement. The vacancy was relaxed at every O, and again with each near O halfway into it. Further starts came from a learned potential, which relaxed nine hard shakes at every O, and annealed the 16 lowest sites for 16 ps at up to 900 K. The neutral vacancy was relaxed at every O and about the lowest ionised forms, with metals drawn together, but had no anneal of its own, which may raise the level. A neutral form counts only if it keeps its electrons, though one that gives them to the conduction band may lie lower. A minimum or a hop wasn't kept if its atoms that move over 0.5 Å (16 or more, for a neutral form) form a chain across the cell, and so join their own images. A glass can relax for good when it's disturbed. So at low or limiting minima the defect was undone and the film relaxed, and any gain of over 0.05 eV was added back there, and at each minimum that is nearer to that film than to the first. That test can miss a gain, so a low site may still owe some of its depth to one. It can also find a gain that a form hadn't taken, which puts that form too high. A vacancy's O was put back in its own place and in other holes, 24 of them for the lowest sites. Hops between those minima were then tried in rounds, the likeliest to carry the flow first, by nudged elastic bands, and each saddle was converged and relaxed down both sides. It gets the lesser of their gains, and lies no lower than either. A converged elastic band also joins its own ends, at its top, and a low one that failed to was run longer, with twice the images. A band can step over a narrow saddle or a gain, or pass through a minimum or a hop that spans the cell, and so may join its ends too low. A minimum's chain across the cell was counted from the first film. But once the search had ended, up to two refused minima of charge +2 were tested further, if they lay over 0.05 eV under the lowest and had no chain as counted from a film that had relaxed for good. Each was kept if it stayed that low after more tests for a gain, and also after allowing for its change against plain vacancies in a cell four times as large. A gain that those tests found was also added back at any kept minimum that is nearer to its film than to every earlier one. The long-range barrier is the top of the lowest way that was found from a site to its own periodic image, over the cell's lowest site, without the zero-point energy. The diffusivity D is that of one defect in equilibrium on the whole periodic network, as the mean of three axes. The search aims at the lowest way in any direction, so D is often that of one channel, which repeats from cell to cell. Rates are from harmonic transition-state theory with quantum modes and no thermal expansion, times Skodje and Truhlar's tunnelling factor for a parabolic barrier. A prefactor is one saddle's rate divided by exp(−barrier/kT), so it includes the zero-point energy, which the barrier leaves out. Every method's rate has r²SCAN's prefactor, in which any other mode within 15 cm⁻¹ of zero counts as 15. The modes are the whole cell's, at the search's settings. A site's share of the time includes its vibrations' free energy, and a rate from the lowest site counts only for that site's share. Only the sites and saddles that matter most were converged at 540 eV, and have their own hybrids and modes. The rest keep the search's energies, moved as those moved on average, though a hybrid can reorder them by a few tenths of an eV. A linear fit of ours, of the hybrids' energies to interatomic distances, then picked any further minima of charge +2 that a hybrid might put under the lowest, and up to three of those were converged too. One was passed over if it lay in another relaxed film, or if its own or a neighbour's undoing showed a gain in r²SCAN, or by that fit one of over half its depth in a hybrid. No value is the fit's. It also picked saddles to converge, where their assumed heights made a hybrid's way across seem too low or too high. A step's free energy is never taken as lower than that of either end. Where unconverged minima more than halved D in that way, the weightiest were converged too. A missed hop would make D too low, and a missed deeper site too high. A real film also has rarer and deeper sites than one cell, and other defects that trap, so fewer defects should move more slowly there. A formation energy has the Fermi level at the same method's conduction edge, with the atoms at rest, counts O from ½O₂ and H from ½H₂, and has Kumagai and Oba's correction for a charge's images, as the mean over the cell's converged structures at that charge. The level is the Fermi level at which the lowest forms that were found at the two charges tie, wherever they lie in the cell. It's counted from that edge, so one in the gap is negative. D is the vacancy's, as the net flow of O that it carries, and not a tracer's. D at the edge is for the Fermi level at the conduction edge, if the ionised vacancy freely becomes the cell's lowest neutral one, which is assumed not to move. That one's hops would raise it, and a lower neutral form would lower it. It leaves out the charge +1, and the change in vibrations between those two. In, Ga and Zn count as bonded to O within 2.65, 2.35 and 2.5 Å, and to H within 2.45, 2.2 and 2.25. A bond to O is broken or made if it passes that by 0.15 Å on both sides.", "film's_making": "The film is modelled by 8 cubic, periodic and stoichiometric cells of 162 atoms, with no surface and no hydrogen of their own. A learned potential cooled each from a melt, at 30 K/ps from 1,900 to 700 K, at no pressure. Most compositions were cooled more slowly, but those like this one then tend to crystallise. r²SCAN relaxed the cells to zero pressure, though a cube keeps a shear stress of about 1 GPa, and aged them: it put a vacancy (neutral, and +2) or a proton at each O, or a hydride beside each metal atom, relaxed, undid that and relaxed again, and kept any form that was over 0.04 eV lower with no O–O or metal–metal bond. A wider search can still find lower ones. A sputtered or ALD film isn't made so, and its structure may differ.", "known_errors": "An ionised vacancy's change fills much of so small a cell, so one cell's figures are rough. In six cells of different compositions, r²SCAN's search went on with more starts at every O, about 65% more hops and a longer anneal at 1,000 K. That found a lower way across in three, by 0.10 to 0.32 eV, and moved the barrier by 0.13 eV (root mean square; 9%) and D at 300 °C by 0.9 of a decade. In 12 cells the lowest site and the two weightiest saddles were converged again in a cell eight times as large, in r²SCAN at the lower cutoff and with no new search. The heights of 19 saddles moved by 0.27 eV (root mean square; 19% of the mean barrier), and by up to 0.8, while 5 didn't converge. None of those cells was of lowered density. A minimum that is nearer to several relaxed films than to the first takes the greatest of their gains, which may be too much. At the search's own sites every method takes r²SCAN's gain, which the lowest has in about a third of the cells. Some of a site's depth in a hybrid may be a gain of the film's that r²SCAN lacks. The remaining tests were of single hops in such films. At the full cutoff and with opposite finite differences, 12 hops' r²SCAN prefactors moved by 0.08 of a decade (root mean square; 20%), but the harmonic approximation itself wasn't tested. At the same structures, 31 r²SCAN barriers differed in VASP by 0.05 eV (root mean square; 6%). Against the RPA at the same structures, 36 barriers of defects with H were on average 12% lower in r²SCAN, and 7 to 8% in HSE06 and DD-PBE0, while HISS's scattered by 12%. For 24 of bare vacancies, the root mean square difference was 5% in HSE06 and DD-PBE0, 10% in r²SCAN and 14% in HISS.", "lab_check": "We found no measured barrier or rate that is known to be this defect's, so these values are unchecked. Models of films' anneals and transistors' drift that were built on like calculations have missed their tests against measurements.", "cell": {"name": "cell 4", "atoms": "In18 Ga18 Zn36 O90", "side_Å": 12.73, "film's_density_g/cm³": 5.67, "defects_per_cm³": "5e+20"}, "search": "683 relaxations and 630 tried hops gave 660 minima and 359 saddles that were kept. Of those, 9 sites and 9 tops were converged at 540 eV and kept, which in r²SCAN at 300 °C have 99% of the defect's time and 78% of the resistance. The main ones are given.", "lowest_sites": [{"site": "O 150 (InZn3)", "film's_change": {"furthest_move": "Zn by 2.45 Å", "move_over_0.5_Å": "10 Zn, 9 O, 1 Ga and 1 In", "bonds_broken": "1 In–O, 2 Ga–O and 14 Zn–O", "bonds_made": "1 In–O, 3 Ga–O and 11 Zn–O"}, "over_the_lowest_eV": {"r²SCAN": 0.0, "HSE06": 0.0, "DD-PBE0": 0.0, "HISS": 0.0, "HSE06, relaxed": 0.0}, "share_of_the_defect's_time_in_r²SCAN": {"100 °C": "100%", "400 °C": "95%"}, "notes": ["The site and the change that are given are counted from the first film, by which this form spans the cell. It lies nearer to a film that has itself relaxed, in which it's the vacancy of an O on Ga2Zn2, 8.2 Å from that site, and moves 7 atoms by over 0.5 Å. It was kept after the search had ended, so no hop from it or neutral form about it was tried, and the barrier and D take the search's way across, which wasn't sought in its own film.", "In r²SCAN at the search's settings it lies 0.17 eV (14% of the long-range barrier) under the lowest site that the search kept. Relaxed again in a cell four times as large, where its form may change, it rises by 0.03 eV (3%) against plain vacancies, which isn't included.", "Its own film has gained 0.34 eV in the search's r²SCAN, and at the higher cutoffs 0.31 eV in r²SCAN, 0.32 eV in HSE06, 0.29 eV in DD-PBE0 and 0.27 eV in HISS. Each method had its own gain added back, with HSE06's for relaxed HSE06. A further 0.06 eV was added in every method, for a lower film that its own or another minimum's test found. For D that gain is a free energy, with both films' vibrations, and is never under zero. The search's own sites lack those corrections, so their shares of the time don't quite compare, and for D at the edge the neutral form has the vibrations of the lowest of them."]}, {"site": "O 77 (GaZn3)", "film's_change": {"furthest_move": "O by 1.96 Å", "move_over_0.5_Å": "7 O, 1 Ga and 7 Zn", "bonds_broken": "2 In–O and 5 Zn–O", "bonds_made": "1 In–O, 2 Ga–O and 9 Zn–O"}, "over_the_lowest_eV": {"r²SCAN": 0.18, "HSE06": 0.15, "DD-PBE0": 0.15, "HISS": 0.1, "HSE06, relaxed": 0.16}, "share_of_the_defect's_time_in_r²SCAN": {"100 °C": "0%", "400 °C": "1%"}}], "lowest_way_across_in_r²SCAN": {"steps": 19, "sites": "O 122 (InGaZn2), O 121 (InGaZn), O 150 (InZn3), O 148 (InGaZn2), O 116 (Ga2Zn), O 158 (InZn3), O 133 (In2Zn2), O 122 (InGaZn2)"}, "limiting_steps": [{"step": "O moves into the vacancy", "top": "a saddle", "sites": ["InGaZn", "InGaZn2"], "O_moves_Å": 1.55, "film's_change": {"furthest_move": "O by 1.55 Å", "move_over_0.5_Å": "3 O, 2 Zn and 1 In", "bonds_broken": "1 In–O and 2 Zn–O", "bonds_made": "2 In–O, 2 Ga–O and 1 Zn–O"}, "moving_O's_metals": "Zn at 1.95 Å (4 O), Zn at 2.04 Å (5 O), In at 2.19 Å (5 O)", "atoms_within_3.5_Å_of_the_moving_O_xyz": "O 0.00 0.00 0.00; Zn 1.60 0.52 0.97; Zn -1.74 -0.92 -0.53; In 0.99 -0.05 -1.95; Ga -0.36 -0.78 2.51; O -0.82 -1.02 -2.39; O -2.05 -0.89 1.66; O 2.67 0.39 -0.78; Zn -1.33 2.52 -0.32; O -0.08 1.10 2.85; O 1.71 -0.68 2.55; O -2.79 1.39 -0.69; O -1.31 -3.09 -0.54; In 0.39 -3.37 0.48; O 0.63 1.77 -2.89; Zn -3.27 0.60 1.09", "imaginary_wavenumber_cm⁻¹": 113, "over_the_lowest_site_eV": {"r²SCAN": 1.33, "HSE06": 1.25, "DD-PBE0": 1.27, "HISS": 1.23, "HSE06, relaxed": 1.26}, "prefactor_from_r²SCAN's_lowest_site_THz": {"100 °C": 74.0, "200 °C": 88.0, "300 °C": 98.0, "400 °C": 100.0}, "share_of_the_network's_resistance_in_r²SCAN": {"100 °C": "51%", "400 °C": "13%"}}, {"step": "O moves into the vacancy", "top": "a saddle", "sites": ["Ga2Zn", "InZn3"], "O_moves_Å": 2.1, "film's_change": {"furthest_move": "O by 2.10 Å", "move_over_0.5_Å": "4 O, 1 In, 1 Ga and 1 Zn", "bonds_broken": "3 Zn–O", "bonds_made": "1 Ga–O and 2 Zn–O"}, "moving_O's_metals": "Zn at 1.86 Å (4 O), In at 2.06 Å (6 O), Zn at 2.10 Å (4 O)", "atoms_within_3.5_Å_of_the_moving_O_xyz": "O 0.00 0.00 0.00; Zn 1.18 -0.32 1.41; In -1.04 1.75 -0.32; Zn -1.67 -1.17 -0.52; O -1.78 0.20 -1.93; O -0.59 -2.76 -0.49; O 2.20 -1.82 0.51; O -2.49 1.06 1.08; Zn -1.38 0.54 2.57; In 0.09 0.37 -3.00; O 0.54 2.29 -1.96; O 0.20 -0.44 3.12; O 1.85 1.55 2.23; Ga 0.84 -3.15 0.59; Zn 2.70 -1.35 -1.51; O -0.31 3.25 0.98; O 2.21 0.15 -2.71", "imaginary_wavenumber_cm⁻¹": 83, "over_the_lowest_site_eV": {"r²SCAN": 1.09, "HSE06": 1.11, "DD-PBE0": 1.13, "HISS": 1.1, "HSE06, relaxed": 1.12}, "prefactor_from_r²SCAN's_lowest_site_THz": {"100 °C": 0.55, "200 °C": 0.63, "300 °C": 0.68, "400 °C": 0.71}, "share_of_the_network's_resistance_in_r²SCAN": {"100 °C": "10%", "400 °C": "44%"}}, {"step": "the film rearranges about the defect", "top": "a saddle", "sites": ["InGaZn2"], "O_moves_Å": 1.46, "film's_change": {"furthest_move": "O by 1.46 Å", "move_over_0.5_Å": "1 O and 2 Zn", "bonds_broken": "1 In–O, 1 Ga–O and 1 Zn–O", "bonds_made": "2 Zn–O"}, "moving_O's_metals": "Zn at 1.95 Å (4 O), Zn at 2.07 Å (5 O), In at 2.21 Å (5 O)", "atoms_within_3.5_Å_of_the_moving_O_xyz": "O 0.00 0.00 0.00; Zn 1.66 0.47 0.92; Zn -1.77 -0.92 -0.56; In 0.96 -0.03 -1.99; Ga -0.41 -0.80 2.45; O -0.85 -0.98 -2.42; O -2.09 -0.88 1.57; O 2.66 0.40 -0.83; Zn -1.33 2.47 -0.36; O 1.66 -0.65 2.55; O -0.23 1.01 3.06; O -2.82 1.39 -0.73; In 0.39 -3.34 0.36; O -1.35 -3.07 -0.61; O 0.62 1.79 -2.91", "imaginary_wavenumber_cm⁻¹": 110, "over_the_lowest_site_eV": {"r²SCAN": 1.27, "HSE06": 1.17, "DD-PBE0": 1.18, "HISS": 1.13, "HSE06, relaxed": 1.17}, "prefactor_from_r²SCAN's_lowest_site_THz": {"100 °C": 5.0, "200 °C": 6.3, "300 °C": 7.0, "400 °C": 7.6}, "share_of_the_network's_resistance_in_r²SCAN": {"100 °C": "23%", "400 °C": "3%"}, "sets_the_barrier_in": ["r²SCAN"]}, {"step": "O moves into the vacancy", "top": "a saddle", "sites": ["In2Zn2", "InGaZn2"], "O_moves_Å": 2.42, "film's_change": {"furthest_move": "O by 2.42 Å", "move_over_0.5_Å": "5 O, 1 In, 4 Zn and 1 Ga", "bonds_broken": "4 In–O and 6 Zn–O", "bonds_made": "2 In–O and 4 Zn–O"}, "moving_O's_metals": "Ga at 1.84 Å (5 O), Zn at 1.97 Å (4 O), Zn at 1.99 Å (5 O)", "atoms_within_3.5_Å_of_the_moving_O_xyz": "O 0.00 0.00 0.00; Ga -0.26 -0.09 -1.82; Zn -0.16 0.03 1.97; Zn 1.70 -1.03 -0.05; O 1.73 -0.02 -1.93; Zn -2.52 -0.65 0.13; O 1.23 -1.36 2.06; O -2.31 0.34 -1.50; O -2.10 -0.26 1.91; O -0.66 -1.82 -2.50; O 1.40 -3.02 -0.23; In 2.45 1.85 -1.35; O -0.05 1.82 2.86; O 0.68 2.67 -2.03", "imaginary_wavenumber_cm⁻¹": 86, "over_the_lowest_site_eV": {"r²SCAN": 1.26, "HSE06": 1.23, "DD-PBE0": 1.25, "HISS": 1.26, "HSE06, relaxed": 1.23}, "prefactor_from_r²SCAN's_lowest_site_THz": {"100 °C": 120.0, "200 °C": 130.0, "300 °C": 130.0, "400 °C": 130.0}, "share_of_the_network's_resistance_in_r²SCAN": {"100 °C": "7%", "400 °C": "3%"}, "sets_the_barrier_in": ["HSE06", "DD-PBE0", "HISS", "HSE06, relaxed"]}], "long-range_barrier_eV": {"r²SCAN": 1.26, "HSE06": 1.23, "DD-PBE0": 1.25, "HISS": 1.26, "HSE06, relaxed": 1.23}, "its_range_across_methods": {"eV": 0.03, "percent_of_their_mean": 3}, "that_barrier_plus_the_lowest_site's_formation_energy_eV": {"r²SCAN": 3.39, "HSE06": 3.6, "DD-PBE0": 4.5, "HISS": 4.71, "HSE06, relaxed": 3.65}, "plainly_relaxed_vacancies_over_the_lowest_site_in_r²SCAN_eV": {"least": 0.19, "median": 1.47}, "level_(+2/0)_between_the_lowest_forms,_from_the_conduction_edge_eV": {"r²SCAN": 0.18, "HSE06": -0.04, "DD-PBE0": -0.44, "HISS": -0.37, "HSE06, relaxed": -0.07}, "diffusivity": {"100 °C": {"log10_of_D_in_cm²/s": {"r²SCAN": -18.3, "HSE06": -17.8, "DD-PBE0": -18.0, "HISS": -18.0, "HSE06, relaxed": -17.9}, "range_in_decades": 0.5, "log10_of_D_at_the_edge": {"r²SCAN": -18.3, "HSE06": -18.4, "DD-PBE0": -29.5, "HISS": -27.2, "HSE06, relaxed": -19.3}}, "200 °C": {"log10_of_D_in_cm²/s": {"r²SCAN": -14.6, "HSE06": -14.5, "DD-PBE0": -14.7, "HISS": -14.6, "HSE06, relaxed": -14.6}, "range_in_decades": 0.2, "log10_of_D_at_the_edge": {"r²SCAN": -14.6, "HSE06": -14.9, "DD-PBE0": -23.5, "HISS": -21.7, "HSE06, relaxed": -15.6}}, "300 °C": {"log10_of_D_in_cm²/s": {"r²SCAN": -12.3, "HSE06": -12.3, "DD-PBE0": -12.5, "HISS": -12.5, "HSE06, relaxed": -12.4}, "range_in_decades": 0.2, "log10_of_D_at_the_edge": {"r²SCAN": -12.3}}, "400 °C": {"log10_of_D_in_cm²/s": {"r²SCAN": -10.8, "HSE06": -10.8, "DD-PBE0": -10.9, "HISS": -11.0, "HSE06, relaxed": -10.8}, "range_in_decades": 0.2, "log10_of_D_at_the_edge": {"r²SCAN": -10.8, "HSE06": -11.1, "DD-PBE0": -17.0, "HISS": -15.6, "HSE06, relaxed": -11.5}}}, "Arrhenius_fit_of_D": {"activation_energy_eV": {"r²SCAN": 1.24, "HSE06": 1.16, "DD-PBE0": 1.18, "HISS": 1.17, "HSE06, relaxed": 1.17}, "log10_of_D0_in_cm²/s": {"r²SCAN": -1.4, "HSE06": -2.1, "DD-PBE0": -2.1, "HISS": -2.2, "HSE06, relaxed": -2.1}}, "notes": ["In the search, the defect was undone at 74 minima of charge +2, and gains of up to 1.00 eV were added back at 104 of all 660. Without that, r²SCAN's barrier in the search would be 1.66 eV and not 1.25.", "In the search's r²SCAN a refused minimum lay 0.09 eV (7% of the long-range barrier) under the lowest site, in a film that had relaxed for good, with the gain that was then known added back. It wasn't kept, as its own or a neighbouring minimum's test found a still lower film, though it may not have taken all that gain.", "After those tests another refused minimum of that sort lay 0.43 eV (34% of the long-range barrier) under the lowest that is kept, in the search's r²SCAN. It didn't have the full tests, which most such minima fail.", "Of the minima that the fit picked, 2 were passed over for a likely gain of the film's, which wasn't added back."], "run_times": ["rough r²SCAN relaxations of a search, in our DFT code, 67 runs (162 atoms): 35 to 671 s each on 8 vCPUs (AMD EPYC, Intel Xeon).", "rough r²SCAN searches for saddles, from guesses or nudged elastic bands, with their descents, in our DFT code, 210 runs (161 atoms): 26 to 174 s each on one H200.", "rough r²SCAN relaxations of a search, in our DFT code, 235 runs (162 atoms): 8 to 51 s each on one H200.", "rough r²SCAN nudged elastic bands with twice the images, and their saddles and descents, in our DFT code, 2 runs (161 atoms): 65 to 86 s each on one H200.", "rough r²SCAN relaxations of a search, in our DFT code, 31 runs (162 atoms): 73 to 1,550 s each on 4 vCPUs (AMD EPYC, Intel Xeon).", "rough r²SCAN relaxations in a cell four times as large, in our DFT code, 6 runs (647 to 648 atoms): 128 to 963 s each on 16 vCPUs (AMD EPYC, Intel Xeon).", "r²SCAN relaxation and single point, in our DFT code, 8 runs (161 atoms): 12 to 22 s each on one H200.", "single points in HSE06, DD-PBE0, HISS, with the search for lower states, in our DFT code, 17 runs (161 atoms): 35 to 102 s each on one H200.", "HSE06 relaxation and single point, in our DFT code, 8 runs (161 atoms): 19 to 31 s each on one H200.", "the whole cell's rough r²SCAN force constants, by finite differences, in our DFT code, 17 runs (161 atoms): 119 to 194 s each on one H200.", "r²SCAN saddle search and single point, in our DFT code, 9 runs (161 atoms): 14 to 18 s each on one H200.", "HSE06 saddle search and single point, in our DFT code, 9 runs (161 atoms): 25 to 36 s each on one H200.", "the molecule O₂ in each method, in our DFT code (2 atoms): 54 s on one H200.", "r²SCAN relaxation and single point, in our DFT code, 2 runs (161 to 162 atoms): 175 to 316 s each on 8 vCPUs (AMD EPYC, Intel Xeon).", "single points in HSE06, DD-PBE0, HISS, with the search for lower states, in our DFT code, 2 runs (161 to 162 atoms): 40 to 51 s each on one H100.", "HSE06 relaxation and single point, in our DFT code (161 atoms): 23 s on one H100.", "the whole cell's rough r²SCAN force constants, by finite differences, in our DFT code, 3 runs (161 to 162 atoms): 123 to 152 s each on one H100."]}